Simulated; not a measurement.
{"formula": "CmHP4O12", "space_group": "P-1", "property": "Bader charges", "method": {"name": "r²SCAN, with Bader's analysis of the density", "program": "our DFT code", "known_error": "In our tests on over 100 crystals, our DFT code's and VASP's mean charges of an element differed by 0.01 e in the median, and by about 0.3 e at most, in perchlorates, where our DFT code's match a calculation with all the electrons."}, "notes": ["Sites are numbered by element in the order of the structure's list, and are given only where an element's atoms differ by 0.05 e or more.", "A Bader charge is not an oxidation state: in a salt it's usually smaller, and in an alloy it also counts how the atoms share the space.", "Our own script averages the atoms' charges, and gives any maximum of the density on a bond between two like atoms of a non-metal or metalloid to those atoms.", "The values leave out spin–orbit coupling.", "The remaining notes are on the crystal's structure and ground state.", "Nearly all the compounds of Cm from which the hull is built are copies of like elements' compounds, so a missing competing phase is likelier than usual.", "The gap in r²SCAN is typically 20 to 30% too narrow, by our tests.", "With spin–orbit coupling a gap in r²SCAN is usually too narrow, so it needn't be nearer the real one than the gap without.", "r²SCAN can choose the wrong magnetic order, or give one to a crystal that really has none."], "caution": "The crystal's structure or ground state is in some doubt; see the notes after the results.", "structure": {"cell": {"a": 7.174, "b": 8.647, "c": 8.912, "alpha": 98.97, "beta": 112.26, "gamma": 106.77}, "sites": [["Cm", "2i", 0.0915, 0.2639, 0.2584], ["H", "2i", 0.4864, 0.8601, 0.7498], ["P", "2i", 0.074, 0.3809, 0.6585], ["P", "2i", 0.2111, 0.1895, 0.8936], ["P", "2i", 0.3859, 0.7137, 0.4193], ["P", "2i", 0.4266, 0.872, 0.155], ["O", "2i", 0.0544, 0.0258, 0.7615], ["O", "2i", 0.1003, 0.5617, 0.6975], ["O", "2i", 0.1665, 0.3463, 0.8388], ["O", "2i", 0.1679, 0.3156, 0.5519], ["O", "2i", 0.1791, 0.7415, 0.4269], ["O", "2i", 0.1948, 0.805, 0.0308], ["O", "2i", 0.2403, 0.2131, 0.0703], ["O", "2i", 0.3218, 0.5434, 0.3049], ["O", "2i", 0.441, 0.9382, 0.8096], ["O", "2i", 0.4427, 0.2313, 0.4013], ["O", "2i", 0.4502, 0.2273, 0.9029], ["O", "2i", 0.4636, 0.8574, 0.3373]], "relaxed_in": "r²SCAN", "starting_structure": "a guess, made by putting other elements into another crystal's structure, with its cell estimated from like compounds, by learned potentials and a fit to DFT's volumes"}, "values": {"mean_charges_e": {"Cm": 2.34, "H": 0.68, "P": 3.89, "O": -1.55}, "charges_of_unlike_sites_e": {"O1": -1.53, "O2": -1.53, "O3": -1.6, "O4": -1.53, "O5": -1.6, "O6": -1.53, "O7": -1.53, "O8": -1.53, "O9": -1.46, "O10": -1.52, "O11": -1.6, "O12": -1.6}, "mean_basin_volumes_Å3": {"Cm": 17.4, "H": 1.4, "P": 2.8, "O": 16.5}}, "ground_state": {"method": "r²SCAN", "program": "our DFT code", "energy_above_hull_meV_per_atom": 0, "magnetic_order": "ferromagnetic", "kind_of_order_is_decided_in_this_method": false}, "notes_on_the_results": {"notes": ["The basins leave out 3% of the cell, where the density is under 0.001 electrons per bohr³.", "The remaining notes are on the crystal's structure and ground state.", "The magnetic order is undecided, since the lowest states are too close to rank with confidence.", "The gap depends on the order: in r²SCAN and on the same k-points, another state, with opposed spins and no net moment, has a gap that is 0.08 eV wider."]}, "run_times": {"this_property": ["Our DFT code, r²SCAN single point with Bader charges (36 atoms, 96 k-points, spin-polarised): 2.4 min on 16 vCPUs (Intel Xeon)."]}}